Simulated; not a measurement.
{"material": "I4/mmm Dy₂O₂Te(103) on P-4m2 AlGaAs₂(100) [zincblende (110)]", "family": "junctions of semiconductors and insulators", "design": {"substrate": "AlGaAs2", "film": "Dy2O2Te", "fit": 1}, "method": "One abrupt interface between two stoichiometric slabs in vacuum, at 0 K, with the film strained to the substrate. Indices are on the axes of each space group's standard setting. Each crystal was relaxed beforehand in r²SCAN+rVV10 in VASP. The learned potential PET-MAD ranked its faces and endings, and with D3 chose the arrangement, and but for magnetic metals and some other magnets set the film's thinning and inner displacements and each slab's far face, which DFT holds as they are. r²SCAN+rVV10 in our DFT code (PAW, 480 eV, dipole correction) relaxed up to 6 Å on each side of the interface, and the same atoms of each slab alone, for up to three pairs of endings. The values are those of the pair with the highest work of separation less the cost of its two cuts, which is the potential's less what the bare slabs gain in DFT. Band edges are those of the unstrained bulk crystals in HSE06, plus any spin–orbit shift from r²SCAN in VASP, lined up by the atoms' potentials in each slab's middle, and followed to the interface along any field there.", "check_against_measurements": {"summary": "The valence offsets were compared with published measurements on 103 pairs, whatever face was measured, and the conduction offsets on 40, many of them derived from measured gaps. They were 0.91 and 0.93 eV off (root mean square). Half of the valence offsets were within 0.38 eV, but 19 missed by over 1 eV, and the worst by 3.9 eV. Sorted afterwards, those with a face that is said to be made neutral by a partly filled plane, or with a warning of a field, did no better than predicting no change, and those with a gap of over 6 eV were about 1.2 eV off. The work and the dipole are unchecked. About a fifth of the library was added after this comparison: most of its magnets, ordered alloys and semimetals, every crystal of over 24 atoms, and those with Pr, Nd or a noble gas.", "properties": {"valence offset": {"bar": "missed, with a mean error in a change of 0.92 eV, against a bar of 0.35 and 1.76 for predicting no change", "least_change_taken_as_resolved": "0.95 eV"}, "conduction offset": {"bar": "missed, with a mean error in a change of 0.70 eV, against a bar of 0.35 and 1.42 for predicting no change", "least_change_taken_as_resolved": "0.95 eV"}}}, "known_limit": "Where our DFT code holds a lanthanide's 4f shell in the core, it uses pslibrary's PAW files with an added f projector. That projector was set by agreement with VASP, so a repeat in VASP isn't wholly independent.", "warnings": ["Under this face, AlGaAs₂'s ordered cell has planes with unlike shares of Ga and Al, where a random alloy's are alike. So its bare levels and the values belong to this ordering and ending, and needn't be the alloy's.", "The 4f electrons of Dy are held in the core, as for a trivalent atom, by pslibrary's PAW files with an added f projector that was set by agreement with VASP.", "AlGaAs₂ is a small ordered cell, which stands for a crystal whose mixed atoms are usually disordered. Its gap and band edges may differ from a random one's by a few tenths of an eV.", "Nothing tests how far the two crystals would react in time, or whether this interface could be grown. Other faces, endings or oxygen contents can give very different values."], "substrate": {"formula": "AlGaAs2", "space_group": "P-4m2", "lattice_lengths_A": [3.996, 3.996, 5.672], "face": "(100)", "cells_in_the_ending": 1, "outer_planes_before_relaxing": "AlAs, GaAs at 2.0 Å", "on_the_relaxed_bare_face": "each element's outermost atom lies at a depth of 0.0 Å for As, 0.7 Å for Al and 2.2 Å for Ga", "hse06_gap_eV": 1.75, "r2scan_rvv10_gap_without_spin_orbit_coupling_eV": 1.46, "spin_orbit_coupling_included": true, "bare_ionisation_energy_eV": 5.42, "bare_electron_affinity_eV": 3.67}, "film": {"formula": "Dy2O2Te", "space_group": "I4/mmm", "lattice_lengths_A": [3.899, 3.899, 12.369], "face": "(103)", "cells_in_the_ending": 1, "outer_planes_before_relaxing": "O, Dy₂Te at 0.7 Å, O at 1.4 Å, O at 2.8 Å", "on_the_relaxed_bare_face": "each element's outermost atom lies at a depth of 0.0 Å for O, 0.6 Å for Te and 0.7 Å for Dy", "note": "The lattice lengths are the unstrained crystal's, and the bare levels the strained film's.", "hse06_gap_eV": 1.67, "r2scan_rvv10_gap_without_spin_orbit_coupling_eV": 1.45, "spin_orbit_coupling_included": true, "bare_ionisation_energy_eV": 4.63, "bare_electron_affinity_eV": 2.96}, "fit": "2 cells of Dy₂O₂Te(103) on 3 of AlGaAs₂(100), with [010] along [010], in 68.0 Å² and 152 atoms; the film is strained by +2.5% and +0.0% in the plane and −0.4% along its normal", "values": {"valence_offset_eV": -0.72, "conduction_offset_eV": -0.81, "work_of_separation_J_per_m2": 0.94, "shortest_distance_across_A": 1.84, "interface_dipole_eV": -1.51, "alignment": "staggered (type II), with the lower conduction edge in Dy₂O₂Te and the higher valence edge in AlGaAs₂"}, "standard_errors": {}, "definitions": {"valence_offset_eV": "The film's valence edge less the substrate's.", "conduction_offset_eV": "The film's conduction edge less the substrate's.", "work_of_separation_J_per_m2": "The energy to part the interface into two relaxed slabs, with the film still strained.", "shortest_distance_across_A": "The shortest distance between an atom of the substrate and one of the film.", "interface_dipole_eV": "How far joining raises the film's levels against the substrate's, from where a common vacuum level puts them."}, "search": ["the learned potential PET-MAD, with D3's dispersion, relaxed 32 placings of 2 pairs of endings, and has a work of separation of 0.93 J/m² for this one", "AlGaAs₂ ends, before relaxing and in one cell of its face, in AlAs, GaAs at 2.0 Å", "Dy₂O₂Te ends, before relaxing and in one cell of its face, in O, Dy₂Te at 0.7 Å, O at 1.4 Å, O at 2.8 Å", "AlGaAs₂'s indices are on its ordered cell's axes, and its (100) is the (110) face of its parent zincblende", "the potential has no spin, and was given Y in place of Dy"], "other_endings": ["in the same DFT with AlGaAs₂ ending in GaAs, AlAs at 2.0 Å, which ranks 0.30 J/m² behind: valence offset +0.15 eV, conduction offset +0.07 eV, dipole −0.72 eV and work of separation 0.64 J/m², with a bare ionisation energy of 5.51 eV for AlGaAs₂ and O–Ga nearest across (its joined cell's furthest atom, of Ga, moved 0.72 Å)"], "bonding": "shortest distance across 1.84 Å (O–Al, the film's atom first); contacts within 1.17 times their covalent radii and 0.7 Å of both atoms' shortest: O–Al 2.9 per nm² at 1.84–1.88 Å, Te–Al 1.5 per nm² at 2.71 Å, Dy–As 7.4 per nm² at 2.92–3.52 Å", "structure": {"cell_A": [[3.996, 0.0, 0.0], [0.0, 17.016, 0.0], [0.0, 0.0, 60.48]], "symbols": "Ga As Al As Ga As Al As Ga As Al As Ga As Al As Ga As Al As Ga As Al As Ga As Al As Ga As Al As Ga As Al As Ga As Al As Ga As Al As Ga As Al As Ga As Al As Ga As Al As Ga As Al As Ga As Al As Ga As Al As Ga As Al As O Dy Te Dy O O Dy Te Dy O O Dy Te Dy O O Dy Te Dy O O Dy Te Dy O O Dy Te Dy O O Dy Te Dy O O Dy Te Dy O O Dy Te Dy O O Dy Te Dy O O Dy Te Dy O O Dy Te Dy O O Dy Te Dy O O Dy Te Dy O O Dy Te Dy O O Dy Te Dy O", "substrate_atoms": 72, "positions_from_the_learned_potential_A": [[3.99, 16.6, 8.34], [1.99, 4.08, 7.65], [2.0, 2.85, 9.78], [3.99, 1.43, 9.9], [0.0, 17.0, 11.9], [2.0, 4.22, 11.86], [2.0, 2.84, 13.88], [0.0, 1.42, 13.88], [0.0, 0.0, 15.88], [2.0, 4.25, 15.88], [2.0, 2.84, 17.87], [0.0, 1.42, 17.87], [0.0, 0.0, 19.87], [2.0, 4.25, 19.87], [2.0, 2.84, 21.87], [0.0, 1.42, 21.87], [0.0, 0.0, 23.87], [2.0, 4.25, 23.87], [1.98, 2.93, 26.01], [3.98, 1.46, 25.89], [3.88, 16.89, 27.76], [1.94, 4.25, 28.22], [1.45, 2.36, 29.92], [3.49, 0.95, 29.87], [3.99, 5.25, 8.34], [1.99, 9.75, 7.65], [2.0, 8.52, 9.78], [3.99, 7.1, 9.9], [0.0, 5.65, 11.9], [2.0, 9.89, 11.86], [2.0, 8.51, 13.88], [0.0, 7.09, 13.88], [0.0, 5.67, 15.88], [2.0, 9.92, 15.88], [2.0, 8.51, 17.87], [0.0, 7.09, 17.87], [0.0, 5.67, 19.87], [2.0, 9.92, 19.87], [2.0, 8.51, 21.87], [0.0, 7.09, 21.87], [0.0, 5.67, 23.87], [2.0, 9.92, 23.87], [2.02, 8.4, 25.8], [0.01, 6.99, 25.94], [0.02, 5.78, 28.17], [2.16, 10.07, 27.53], [2.3, 9.08, 29.67], [0.23, 7.61, 29.89], [3.99, 10.93, 8.34], [1.99, 15.43, 7.65], [2.0, 14.19, 9.78], [3.99, 12.78, 9.9], [0.0, 11.33, 11.9], [2.0, 15.56, 11.86], [2.0, 14.18, 13.88], [0.0, 12.76, 13.88], [0.0, 11.34, 15.88], [2.0, 15.59, 15.88], [2.0, 14.18, 17.87], [0.0, 12.76, 17.87], [0.0, 11.34, 19.87], [2.0, 15.59, 19.87], [2.0, 14.18, 21.87], [0.0, 12.76, 21.87], [0.0, 11.34, 23.87], [2.0, 15.59, 23.87], [1.98, 14.2, 25.82], [3.99, 12.87, 25.71], [0.17, 11.42, 27.59], [1.93, 15.47, 27.86], [2.22, 13.85, 29.72], [0.23, 12.49, 29.72], [0.89, 7.48, 52.83], [0.89, 9.57, 52.08], [2.89, 12.26, 52.22], [2.88, 6.71, 52.14], [2.89, 8.77, 51.43], [0.89, 10.03, 49.96], [0.89, 12.2, 49.41], [0.89, 6.46, 49.39], [2.89, 9.3, 49.24], [2.89, 11.42, 48.64], [0.89, 12.74, 47.23], [2.89, 6.36, 46.56], [0.89, 9.16, 46.54], [2.89, 11.97, 46.5], [0.89, 5.59, 45.84], [2.89, 6.91, 44.41], [2.89, 9.04, 43.74], [0.89, 11.84, 43.72], [0.89, 6.14, 43.68], [0.89, 8.27, 43.02], [2.89, 9.59, 41.59], [2.89, 11.71, 40.92], [2.89, 6.01, 40.9], [0.89, 8.82, 40.86], [0.89, 10.95, 40.2], [2.89, 12.27, 38.77], [0.89, 5.88, 38.1], [2.89, 8.69, 38.08], [0.89, 11.5, 38.04], [0.89, 13.62, 37.38], [0.85, 6.46, 35.99], [0.79, 8.56, 35.29], [2.79, 11.39, 34.95], [2.86, 5.67, 35.27], [2.8, 7.79, 34.63], [0.69, 8.93, 33.06], [0.56, 10.88, 32.16], [2.67, 14.4, 32.31], [2.71, 7.97, 32.46], [2.51, 10.0, 31.3], [2.89, 15.98, 52.83], [2.89, 1.06, 52.08], [0.89, 3.75, 52.22], [0.89, 15.22, 52.14], [0.89, 0.26, 51.43], [2.89, 1.52, 49.96], [2.89, 3.69, 49.41], [2.89, 14.96, 49.39], [0.89, 0.79, 49.24], [0.89, 2.91, 48.64], [2.89, 4.24, 47.23], [0.89, 14.87, 46.56], [2.89, 0.66, 46.54], [0.89, 3.47, 46.5], [2.89, 14.1, 45.84], [0.89, 15.42, 44.41], [0.89, 0.53, 43.74], [2.89, 3.33, 43.72], [2.89, 14.65, 43.68], [2.89, 16.78, 43.02], [0.89, 1.08, 41.59], [0.89, 3.21, 40.92], [0.89, 14.52, 40.9], [2.89, 0.31, 40.86], [2.89, 2.44, 40.2], [0.89, 3.76, 38.77], [2.89, 14.39, 38.1], [0.89, 0.18, 38.08], [2.89, 2.99, 38.04], [2.89, 5.12, 37.38], [2.92, 14.95, 35.92], [2.96, 0.1, 35.34], [0.95, 2.87, 35.33], [0.92, 14.22, 35.17], [0.95, 16.38, 34.57], [3.04, 0.81, 33.2], [3.19, 2.93, 32.67], [1.07, 5.43, 32.63], [1.03, 0.04, 32.44], [1.26, 2.38, 31.76]], "relaxed_positions_A": [[3.99, 16.6, 8.34], [1.99, 4.08, 7.65], [2.0, 2.85, 9.78], [3.99, 1.43, 9.9], [0.0, 17.0, 11.9], [2.0, 4.22, 11.86], [2.0, 2.84, 13.88], [0.0, 1.42, 13.88], [0.0, 0.0, 15.88], [2.0, 4.25, 15.88], [2.0, 2.84, 17.87], [0.0, 1.42, 17.87], [0.0, 0.0, 19.87], [2.0, 4.25, 19.87], [2.0, 2.84, 21.87], [0.0, 1.42, 21.87], [0.0, 0.0, 23.87], [2.0, 4.25, 23.87], [1.99, 2.93, 26.02], [3.99, 1.46, 25.9], [3.88, 16.89, 27.76], [1.94, 4.24, 28.25], [1.45, 2.35, 29.94], [3.48, 0.95, 29.88], [3.99, 5.25, 8.34], [1.99, 9.75, 7.65], [2.0, 8.52, 9.78], [3.99, 7.1, 9.9], [0.0, 5.65, 11.9], [2.0, 9.89, 11.86], [2.0, 8.51, 13.88], [0.0, 7.09, 13.88], [0.0, 5.67, 15.88], [2.0, 9.92, 15.88], [2.0, 8.51, 17.87], [0.0, 7.09, 17.87], [0.0, 5.67, 19.87], [2.0, 9.92, 19.87], [2.0, 8.51, 21.87], [0.0, 7.09, 21.87], [0.0, 5.67, 23.87], [2.0, 9.92, 23.87], [2.03, 8.4, 25.81], [0.01, 6.98, 25.95], [0.02, 5.79, 28.18], [2.18, 10.08, 27.54], [2.32, 9.08, 29.68], [0.26, 7.61, 29.92], [3.99, 10.93, 8.34], [1.99, 15.43, 7.65], [2.0, 14.19, 9.78], [3.99, 12.78, 9.9], [0.0, 11.33, 11.9], [2.0, 15.56, 11.86], [2.0, 14.18, 13.88], [0.0, 12.76, 13.88], [0.0, 11.34, 15.88], [2.0, 15.59, 15.88], [2.0, 14.18, 17.87], [0.0, 12.76, 17.87], [0.0, 11.34, 19.87], [2.0, 15.59, 19.87], [2.0, 14.18, 21.87], [0.0, 12.76, 21.87], [0.0, 11.34, 23.87], [2.0, 15.59, 23.87], [1.99, 14.2, 25.83], [4.0, 12.87, 25.71], [0.19, 11.42, 27.59], [1.92, 15.47, 27.89], [2.24, 13.85, 29.75], [0.25, 12.49, 29.72], [0.89, 7.48, 52.83], [0.88, 9.57, 52.08], [2.88, 12.26, 52.22], [2.88, 6.71, 52.15], [2.88, 8.77, 51.44], [0.89, 10.03, 49.96], [0.89, 12.2, 49.42], [0.89, 6.46, 49.4], [2.88, 9.3, 49.24], [2.88, 11.42, 48.65], [0.88, 12.74, 47.23], [2.88, 6.36, 46.57], [0.89, 9.16, 46.54], [2.88, 11.98, 46.51], [0.88, 5.59, 45.84], [2.88, 6.91, 44.41], [2.88, 9.04, 43.75], [0.89, 11.84, 43.72], [0.89, 6.15, 43.69], [0.88, 8.27, 43.02], [2.88, 9.59, 41.59], [2.88, 11.72, 40.93], [2.88, 6.01, 40.9], [0.89, 8.82, 40.87], [0.88, 10.95, 40.2], [2.88, 12.27, 38.77], [0.89, 5.89, 38.11], [2.88, 8.69, 38.08], [0.89, 11.5, 38.05], [0.88, 13.63, 37.38], [0.84, 6.46, 36.0], [0.78, 8.56, 35.28], [2.75, 11.39, 34.96], [2.85, 5.67, 35.27], [2.78, 7.79, 34.64], [0.67, 8.93, 33.06], [0.54, 10.87, 32.14], [2.72, 14.44, 32.35], [2.69, 7.96, 32.45], [2.5, 10.01, 31.31], [2.88, 15.98, 52.83], [2.88, 1.06, 52.08], [0.89, 3.75, 52.22], [0.88, 15.22, 52.15], [0.88, 0.27, 51.44], [2.88, 1.52, 49.96], [2.88, 3.69, 49.42], [2.88, 14.96, 49.4], [0.88, 0.79, 49.24], [0.89, 2.91, 48.65], [2.88, 4.24, 47.23], [0.89, 14.87, 46.57], [2.88, 0.66, 46.54], [0.89, 3.47, 46.51], [2.88, 14.1, 45.84], [0.88, 15.42, 44.41], [0.89, 0.53, 43.75], [2.88, 3.33, 43.72], [2.88, 14.65, 43.69], [2.88, 16.78, 43.02], [0.88, 1.08, 41.59], [0.89, 3.21, 40.93], [0.89, 14.52, 40.9], [2.88, 0.31, 40.87], [2.88, 2.44, 40.2], [0.88, 3.76, 38.77], [2.88, 14.39, 38.11], [0.89, 0.18, 38.08], [2.88, 2.99, 38.05], [2.88, 5.12, 37.38], [2.92, 14.95, 35.93], [2.97, 0.09, 35.33], [0.86, 2.84, 35.38], [0.93, 14.23, 35.18], [0.96, 16.39, 34.58], [3.04, 0.82, 33.22], [3.21, 2.93, 32.65], [1.08, 5.41, 32.65], [1.04, 0.06, 32.44], [1.26, 2.37, 31.77]], "largest_force_eV_per_A": 0.047}, "run_times": ["structure search with the learned potential PET-MAD and D3 (152 atoms): 250 s on 16 vCPUs (AMD EPYC).", "r²SCAN+rVV10 potentials and edges of a bulk crystal in our DFT code, 2 runs (4 to 5 atoms): 7 to 16 s each on 16 vCPUs (AMD EPYC, Intel Xeon).", "HSE06 band edges of a bulk crystal in our DFT code (4 atoms): 9 s on 16 vCPUs (AMD EPYC).", "HSE06 band edges of a bulk crystal in our DFT code (5 atoms): 61 s on 16 vCPUs (AMD EPYC).", "r²SCAN+rVV10 relaxation of a slab in our DFT code, 5 runs (72 to 152 atoms): 49 to 887 s each on 16 vCPUs (AMD EPYC).", "r²SCAN+rVV10 single point of a slab in our DFT code, 5 runs (72 to 152 atoms): 53 to 547 s each on 16 vCPUs (AMD EPYC, Intel Xeon)."]}